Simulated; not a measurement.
{"formula": "Sc7BBr12", "space_group": "R-3", "property": "magnetic ground state among collinear orders", "method": {"name": "r²SCAN+rVV10", "program": "dft", "known_error": "On insulators without a U in our tests, it told rightly whether a magnet has a net moment or is an antiferromagnet in 124 of 135, missed measured ordered moments by 0.4 μB on average, and gave an order to 9 of 22 that really have none. Its competing phases and elements may have used any of our builds. Put on one zero, their energies agreed within 0.13 meV per atom in nine of ten, but about one magnetic run in fifty ended in another state."}, "notes": ["The moments are spins alone, and a site's is that within a sphere whose radius is about 0.4 of its atom's shortest bond.", "A label such as Sc1 counts that element's sites, in the structure's order.", "Without a U, the gap in r²SCAN+rVV10 of a compound with moments on an open d shell can be several times too narrow."], "caution": "Some of these results are doubtful; see the notes after them.", "values": {"magnetic_order": "antiferromagnetic", "kind_of_order_is_decided_in_this_method": true, "net_moment_μB_per_formula_unit": 0.0, "site_moments_μB": {"Sc1": [0.39, -0.39], "Sc2": [0.22, -0.22], "B": [0.13, -0.13]}, "list_of_orders": [{"order": "the ground state's order (spins opposed in all of the Sc1–Sc2 pairs at 3.82 Å, 2/3 of the Sc2–Sc2 pairs at 4.30 Å and 2/3 at 5.70 Å)", "energy_meV_per_magnetic_atom": -2.8}, {"order": "spins opposed in all of the Sc1–Sc2 pairs at 3.82 Å, none of the Sc2–Sc2 pairs at 4.30 Å and none at 5.70 Å", "energy_meV_per_magnetic_atom": 0}, {"order": "parallel spins", "energy_meV_per_magnetic_atom": 7.5}]}, "structure": {"cell": {"a": 13.68, "c": 9.289}, "sites": [["Sc", "3a", 0, 0, 0], ["Sc", "18f", 0.044, 0.1572, 0.3558], ["B", "3b", 0, 0, 0.5], ["Br", "18f", 0.0229, 0.5867, 0.1628], ["Br", "18f", 0.052, 0.1824, 0.8352]], "relaxed_in": "r²SCAN+rVV10", "starting_structure": "a guess, made by putting other elements into another crystal's structure, and relaxing or resizing it with learned potentials"}, "ground_state": {"method": "r²SCAN+rVV10", "program": "dft", "energy_above_hull_meV_per_atom": 0}, "notes_on_the_results": {"notes": ["By their coarse meshes of k-points, the list's energies can be several meV off.", "Spins are parallel out to 3.33 Å, and opposed in all of the Sc1–Sc2 pairs at 3.82 Å and in 2/3 of the Sc2–Sc2 pairs at 4.30 Å. The pairs that Br bridges at over 140° are Sc–Br–Sc at 5.70 Å (173°), 2/3 opposed.", "This is the lowest state found from 19 collinear starts. The list's distances and energies, per Sc, are from rougher runs with fewer k-points, on the structure relaxed from parallel spins. With the full k-points, and relaxed only where that promised a gain, this state lies 2.8 meV per Sc below the state that parallel spins led to. Relaxing this order promised next to no gain, so its structure is the one to which the parallel start relaxed. Some spins of a parallel start turned over by themselves, so there is no relaxed parallel state to compare with. The list leaves out further states, from +28 up."]}}